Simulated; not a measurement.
{"capacitor": "A film of wurtzite Al₀.₆₇Sc₀.₃₃N (0001), 8 cation planes thick, at the polar bulk's lattice, between Zr-ended ZrN(111) electrodes", "model": "It's a periodic stack at 0 K, which starts as one domain with abrupt, coherent interfaces, though the search may move their outermost anions. One slab of the electrode joins the film's top to the next image's bottom, which shorts the capacitor. The cell's area is 27.6 Å², each plane has 3 of the film's cations, and the electrodes are strained onto it. The alloy is one ordered arrangement, with the same composition in every layer, and its rarer cations in zigzag chains of neighbours across the film, so its gap can differ from a random alloy's. Unless a change is named, the film starts stoichiometric, in whole bilayers. Polarisation is counted from the flat, layered form's, so it points to the metal-polar face.", "method": "Plane-wave PAW DFT in VASP 6.6.1 at 520 eV, with 6 irreducible k-points, Gaussian smearing of 0.15 eV and no spin. For each face the learned potential PET-MAD proposed structures, from a basin-hopping search of the registry and the outermost atoms' places, at one orientation of the electrode. Where it found several low ones, they were ranked by three DFT steps each, in a film of 6 cation planes whose middle was held as in the bulk. The whole stack's atoms and its third cell vector were then relaxed in r²SCAN+rVV10, with PET-MAD proposing the steps. Every other method is a single point on that structure. A barrier is the distance from the Fermi level to the film's band edge, extrapolated to its outermost cations along the straight line of the electrostatic potential at its middle's atoms, whose slope is the field. In a polar (001) fluorite that line is fitted with a tail from each face, which falls to 31% a plane, so its field is the one that the middle would have without the faces' distortions. r²SCAN+rVV10's edges are those of a crystal that repeats the film's middle, on a Γ-centred mesh and without spin–orbit coupling. Each other method's edges are those, moved by its difference from r²SCAN+rVV10 in the bulk. r²SCAN+rVV10, PBEsol, LDA and RPBE, whose gaps are too small, are each self-consistent in the whole stack, as is TASK, whose gap is wider. The values with HSE06's edges keep r²SCAN+rVV10's potential and Fermi level in the stack. Here HSE06 is also self-consistent in the whole stack, electrode included, on a coarser mesh of 2 irreducible k-points. Its difference from r²SCAN+rVV10 on that mesh is added to r²SCAN+rVV10's values on the usual one. A hybrid isn't reliable in metals, so neither HSE06 value is a reference for the other. As a second code, Quantum ESPRESSO 7.5 repeats PBEsol on the same structure and k-points, with PseudoDojo's norm-conserving pseudopotentials at 84 Ry.", "known_errors": "These ideal interfaces miss our marks against measured ones, which are rough, oxidised and full of defects. Our 52 barriers with HSE06's edges are a mean of 0.6 eV (28%) off, counting three that we couldn't calculate as wholly wrong, and their changes between electrodes 0.47 eV (94%), with 71% of signs right. In GaN the Fermi level always came out too near the valence band, by up to 1.2 eV. In our own tests, HSE06 in the whole stack differed from its edges alone by a mean of 0.15 eV, and by up to 0.7 (25%). An electrode twice as thick moved two stacks' barriers by up to 0.07 eV (3%), and Quantum ESPRESSO matched VASP's PBEsol barriers to a mean of 0.01 eV (under 1%). Faces of nearly the same energy can have very different barriers, and the search can miss a lower one. Between HfO₂, Hf₀.₅Zr₀.₅O₂ and ZrO₂ on one electrode, beyond the usual shift between those films, 30% of the barriers differed by over 0.25 eV (14% of their mean), and the worst by 2.5 eV, which can reverse the change on switching. So such a difference may come from the face that was found, and not from the film or electrode.", "numerical_checks": "The relaxation took 4 DFT points, and left a largest force of 0.026 eV/Å. A single point with spin ended with no moment over 0.05 µB. A finer k-mesh moves PBEsol's barriers by up to 0.032 eV (1.1% of its gap), and the voltage across the film from -0.400 to -0.384 V (by 4%).", "doubts": ["Some of these results are doubtful; see the notes after them."], "the_film's_bulk": {"lattice": "stress-free", "atoms_in_its_cell": 12, "that_cell's_r²SCAN+rVV10_edges_A": [5.636, 5.657, 4.96], "angles_deg": [90.0, 90.0, 119.9], "gaps_eV": {"r²SCAN+rVV10": 3.28, "PBEsol": 2.8, "LDA": 2.75, "RPBE": 2.94, "TASK": 3.93, "HSE06": 4.2}, "the_polar_phase's_r²SCAN+rVV10_polarisation_across_the_film_uC_per_cm2": 106.3, "its_PBEsol_optical_permittivity": 5.7}, "the_electrodes": {"crystal": "rock-salt ZrN", "face": "Zr-ended ZrN(111)", "r²SCAN+rVV10_bulk_a_b_c_A": [4.577, 4.577, 4.577], "principal_strains_to_fit_the_film_percent": [1.0, 0.5], "atomic_planes": 7, "atoms_in_its_first_plane": {"Zr": 3}}, "outcome_polarised_upwards": "It stays polar, with 98% of the bulk's polarisation across its middle.", "barriers_at_the_bottom_and_top_eV": {"HSE06's edges on r²SCAN+rVV10's line-up": {"for_electrons": [1.14, 0.7], "for_holes": [2.98, 3.42]}, "r²SCAN+rVV10": {"for_electrons": [0.8, 0.36], "for_holes": [2.4, 2.84]}, "PBEsol": {"for_electrons": [0.62, 0.22], "for_holes": [2.1, 2.5]}, "LDA": {"for_electrons": [0.58, 0.18], "for_holes": [2.09, 2.49]}, "RPBE": {"for_electrons": [0.7, 0.29], "for_holes": [2.16, 2.57]}, "TASK": {"for_electrons": [1.06, 0.63], "for_holes": [2.79, 3.22]}, "HSE06 in the whole stack": {"for_electrons": [1.2, 0.58], "for_holes": [2.91, 3.53]}, "PBEsol in Quantum ESPRESSO": {"for_electrons": [0.62, 0.23], "for_holes": [2.11, 2.5]}}, "upward_field_in_the_film_MV_per_cm": {"r²SCAN+rVV10": -2.5, "PBEsol": -2.3, "LDA": -2.3, "RPBE": -2.4, "TASK": -2.5, "HSE06 in the whole stack": -3.6, "PBEsol in Quantum ESPRESSO": -2.3}, "barriers_on_the_coarser_mesh_eV": {"r²SCAN+rVV10": {"for_electrons": [0.83, 0.3], "for_holes": [2.37, 2.9]}, "HSE06": {"for_electrons": [1.23, 0.53], "for_holes": [2.88, 3.58]}}, "notes_on_the_results": {"doubts": ["In this stack, in PBEsol, LDA and RPBE a band edge at a face is within 0.3 eV of the Fermi level or past it, which may pin those methods there."]}, "run_times": ["search for an interface's structure with the learned potential PET-MAD, 2 runs (45 atoms): 172 to 180 s each on 32 vCPUs (AMD EPYC).", "first relaxation of a capacitor with the learned potential PET-MAD, 4 runs (57 to 69 atoms): 9 to 31 s each on 8 vCPUs (AMD EPYC).", "PBEsol single points of a capacitor, and of a crystal that repeats its film's middle, in Quantum ESPRESSO (69 atoms): 992 s on 32 vCPUs (Intel Xeon)."]}